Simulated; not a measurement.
{"series": "Ordered monolayers: R = butyl; bare TiN(100); 3.20 molecules per nm²", "what_changes": "the head", "about": "These values are gathered from the members' own records, and the series may have further members that aren't given here. A pair of members is compared in the methods that have both. The methods disagree on it if two put it in opposite orders, each by more than any stated margin, and it's otherwise too close to tell if one is within that margin. Signs are counted likewise. A percentage is null where the mean size is within the margin. Agreement between methods doesn't show that they're right.", "quantities": [{"quantity": "the energy of the equation, per molecule, in eV", "methods_and_checks": ["Plane-wave PAW DFT in VASP 6.6.1, at 0 K with no vibrations. rev-vdW-DF2 relaxed the structures, and r²SCAN+rVV10, optB88-vdW and BEEF-vdW are single points on those. These calculations missed our marks against measured monolayers, as their changes of work function are off by 69 to 87%, mostly too negative, and their energies are unchecked. A second, harder search of 55 random layers found a packing over 0.1 eV lower for 3 of them, by up to 0.3 eV (16%). It moved their changes of work function, which depend strongly on the packing, by about 0.14 eV (12%) on average, and by up to 1.6 eV."], "members": [{"member": "R–COOH → RCOO* + ½ H₂", "rev-vdW-DF2": -2.55, "r²SCAN+rVV10": -2.83, "optB88-vdW": -2.86, "BEEF-vdW": -2.27}, {"member": "R–C≡CH → RCC* + ½ H₂", "rev-vdW-DF2": -0.67, "r²SCAN+rVV10": -0.88, "optB88-vdW": -0.91, "BEEF-vdW": -0.46}, {"member": "R–NH₂ → RNH₂*", "rev-vdW-DF2": -1.2, "r²SCAN+rVV10": -1.31, "optB88-vdW": -1.37, "BEEF-vdW": -0.84}, {"member": "R–OH → RO* + ½ H₂", "rev-vdW-DF2": -1.61, "r²SCAN+rVV10": -1.82, "optB88-vdW": -1.88, "BEEF-vdW": -1.34}, {"member": "R–PO(OH)₂ → RPO₃* + H₂", "rev-vdW-DF2": -3.32, "r²SCAN+rVV10": -3.73, "optB88-vdW": -3.72, "BEEF-vdW": -3.02}, {"member": "R–PO(OH)₂ → RPO₃H* + ½ H₂", "rev-vdW-DF2": -3.31, "r²SCAN+rVV10": -3.65, "optB88-vdW": -3.63, "BEEF-vdW": -2.89}, {"member": "R–SH → RS* + ½ H₂", "rev-vdW-DF2": -1.47, "r²SCAN+rVV10": -1.62, "optB88-vdW": -1.66, "BEEF-vdW": -1.16}, {"member": "R–SO₃H → RSO₃* + ½ H₂", "rev-vdW-DF2": -2.95, "r²SCAN+rVV10": -3.28, "optB88-vdW": -3.28, "BEEF-vdW": -2.71}], "agreement": {"margin": 0.1, "all methods": {"on_each_member's_sign": {"agree": 8, "disagree": 0}, "on_each_pair's_order": {"agree": 27, "disagree": 0, "too_close_to_tell": 1}}, "r²SCAN+rVV10 against rev-vdW-DF2": {"on_each_member's_sign": {"agree": 8, "disagree": 0}, "on_each_pair's_order": {"agree": 27, "disagree": 0, "too_close_to_tell": 1}, "mean_difference": -0.255, "mean_absolute_difference_as_percent_of_the_mean_size": 11.9, "mean_absolute_difference_in_changes_between_members_as_percent_of_their_mean_size": 10.1}, "optB88-vdW against rev-vdW-DF2": {"on_each_member's_sign": {"agree": 8, "disagree": 0}, "on_each_pair's_order": {"agree": 27, "disagree": 0, "too_close_to_tell": 1}, "mean_difference": -0.279, "mean_absolute_difference_as_percent_of_the_mean_size": 13.1, "mean_absolute_difference_in_changes_between_members_as_percent_of_their_mean_size": 7.5}, "BEEF-vdW against rev-vdW-DF2": {"on_each_member's_sign": {"agree": 8, "disagree": 0}, "on_each_pair's_order": {"agree": 27, "disagree": 0, "too_close_to_tell": 1}, "mean_difference": 0.299, "mean_absolute_difference_as_percent_of_the_mean_size": 14.0, "mean_absolute_difference_in_changes_between_members_as_percent_of_their_mean_size": 6.4}}}, {"quantity": "the change of work function, in eV"}]}